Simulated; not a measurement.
{"formula": "Y3RuIr2", "space_group": "P-3m1", "property": "orbital make-up of the electronic states", "method": {"name": "r²SCAN, with Löwdin's projections of the states", "program": "our DFT code", "known_error": "In our tests on 61 crystals, our DFT code and VASP agreed within 0.05 eV on a centre and 1 point on a share nine times in ten, but another choice of orbitals often changes a share by 10 to 60% of itself, and typically moves a centre by 0.1 eV, or by 0.3 for an early metal's d and 0.7 for a metal's p."}, "notes": ["Our DFT code projects the states on free atoms' orbitals, made orthogonal by Löwdin's method, and our own script averages over energy, so counts and shares are approximate.", "A shell's centre is the mean energy of the middle 80% of its filled states, over all its element's atoms, and its marks are the means around their 10% and 90% points. Its count includes its share of the bonds, so a formally empty shell has one too.", "Energies are from the Fermi level, and states are counted down to −12 eV, or −17 for Y 4d. A shell may have gaps between its marks, so its centre is a mean and needn't be a level. Weight in a distant band can pull a mark far out, and the centre too.", "Densities of states are of both spins, and are converged to about 5%, except beside narrow peaks and in dips. Those at the Fermi level are averaged over about 0.1 eV, so beside a steep edge they take in its tail.", "The rest of the states lies in shells that aren't named, such as most elements' outer s, or in no orbital, as between the atoms. Most metals' empty p shells aren't projected on, so their neighbours' counts and shares take in part of that weight.", "The d shell of Y is wide enough to take in part of the neighbours' states, so its weight in the filled states and at the Fermi level can be too high.", "These states are calculated without spin–orbit coupling, which would split Ir 5d."], "values": {"filled_shells": {"Y 4d": {"electrons_per_atom": 2.1, "centre_eV": -2.38, "lower_mark_eV": -4.0, "upper_mark_eV": -0.6}, "Ru 4d": {"electrons_per_atom": 7.5, "centre_eV": -1.54, "lower_mark_eV": -3.0, "upper_mark_eV": -0.7}, "Ir 5d": {"electrons_per_atom": 8.1, "centre_eV": -2.4, "lower_mark_eV": -3.4, "upper_mark_eV": -1.2}}, "states_at_the_fermi_level_per_eV_per_atom": 0.36, "mean_states_per_eV_per_atom_in_ranges_from_the_fermi_level": {"−1.5 to 0 eV": 1.09, "−0.3 to 0 eV": 0.43, "0 to 0.3 eV": 0.3, "0 to 1.5 eV": 0.43}, "shares_at_the_fermi_level_percent": {"Y 4d": 32, "Ir 5d": 23, "Ru 4d": 20, "the rest": 25}, "states_at_the_fermi_level_per_eV_per_atom_of_its_element": {"Y 4d": 0.23, "Ru 4d": 0.44, "Ir 5d": 0.25}}, "structure": {"cell": {"a": 4.816, "c": 5.901}, "sites": [["Y", "1a", 0, 0, 0], ["Y", "2d", "1/3", "2/3", 0.3337], ["Ru", "1b", 0, 0, 0.5], ["Ir", "2d", "1/3", "2/3", 0.8302]], "relaxed_in": "r²SCAN", "starting_structure": "a guess, made by putting other elements into another crystal's structure, and relaxing or resizing it with learned potentials"}, "ground_state": {"method": "r²SCAN", "program": "our DFT code", "energy_above_hull_meV_per_atom": 21, "magnetic_order": "none"}, "notes_on_the_results": {"notes": ["Within 1.5 eV of the Fermi level the density of states, per eV and atom and averaged over about 0.1 eV, is highest (2.26) at −1.30 eV. It stays above half of that from −1.48 to −0.83 eV. Within 1.5 eV of the Fermi level it is lowest (0.22) at +0.35 eV."]}, "run_times": {"this_property": ["Our DFT code, r²SCAN single point with density of states (6 atoms, 486 k-points, 2,816-point k-mesh for the density of states): 8 s on 16 vCPUs (AMD EPYC)."]}}